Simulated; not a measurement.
{"reaction": "CuCl + CH3 → Cu + CH3Cl", "what": "Abstraction in the gas: CH3 takes Cl from Cu.", "about": "One reaction of two uncharged molecules in the gas. The first is a precursor for atomic layer or chemical vapour deposition, a fragment of one or the product of its earlier exchanges, and the other a co-reactant, etchant, by-product or radical that it may meet. Such reactions run where doses overlap, and are only analogues of those on a surface. The reaction was listed by rule, so the same pair may react faster in another way, and its molecules may never have been made. Each is taken as a monomer, though some, such as BH3 and many of Al's, dimerise. Formulas show which atoms are joined, and no multiple bonds.", "method": {"program": "PySCF 2.15.1, in Gaussian basis sets with density fitting. Elements beyond Kr have scalar-relativistic core potentials, and lighter ones no relativity.", "search": "The learned potential OrbMol-v2 searched each molecule's shapes, conformers and spins. It sought the path from random guesses with the bonds half made, and by drawing the free molecules together, and followed each saddle down on both sides. Isomers of one complex are taken to interconvert freely.", "structures": "The lowest few forms of each molecule and the lowest path's saddles were relaxed in ωB97X-D3(BJ), in def2-TZVP with def2-SVP on C and H. So were that path's intermediates, and the reactants' complex and the deepest one where the potential binds them by over 34 kJ/mol, in one whole spin. That functional also gave the harmonic vibrations (by finite differences), the dipoles, the Mayer bond orders and the Hirshfeld charges, whose free atoms are spherical, spin-restricted Hartree–Fock ones.", "energies": "Single points on those structures in def2-TZVPD, with no counterpoise correction. ωB97M-V is the main method, and each molecule has the spin that is lowest in it. Open shells are unrestricted, and so is a singlet saddle, pair's complex or molecule with a partly filled d shell, where ωB97X-D3(BJ) finds that lower. Those states were tested for stability only in that functional, from which the others start. The d⁰ molecules of Cr, Ru and Os were tested too, unless a doubt says otherwise, but are taken as open shells only where all four functionals prefer that by 8 kJ/mol or more, since exact exchange favours it. Other singlet molecules are restricted and untested. r²SCAN has no exact exchange, and usually puts barriers too low. Spin–orbit coupling is left out, but for the levels of free O, OH and halogen atoms, which are from separate first-order PBE0 runs in our DFT code.", "CCSD(T)": "On restricted Hartree–Fock orbitals with a frozen core, in def2-TZVPP, plus MP2's change on going to def2-QZVPP. It isn't extrapolated to a complete basis. Transition metals' outer s and p shells, and the d shells of Ga to Br and In to I, are correlated in these valence bases with no counterpoise correction, which overbinds their saddles and complexes (by up to 26 kJ/mol, or 39%, in a few tests in MP2).", "thermal_terms": "Ideal gases at 1 bar, of rigid rotors with unscaled harmonic vibrations, each in one conformer. The entropy of modes under about 100 cm⁻¹ is damped by Grimme's formula. All the methods share these terms.", "rates": "Transition-state theory from the free reactants over each saddle, with Eckart's tunnelling. That is in series with their meeting, as hard spheres 5 Å across, and with the products' parting, by detailed balance with such a meeting (or for a single product, with its falling apart at kT/h). They're forward rates, in the limit of high pressure, with any complex in a steady state. An error of 10 kJ/mol changes one eightfold at 300 °C. The shared entropies' error can be tenfold too, and isn't in the spread."}, "known_errors": ["Against measurements on small molecules, ωB97M-V missed three of our five marks. Its reaction enthalpies are off by 7 kJ/mol on average (8%) in 27 cases with no transition metal, which passed, and by 20 (24%) in 14 with one, which missed. Its 16 rates of abstraction are off threefold on average, which passed. Its 12 other rates are off twentyfold, and their changes between like cases by 106%, which missed. The worst are its only two of transition metals: Ti(NMe2)4 with NH3 is ten million times too slow, for no known reason, and Fe(CO)4 with H2, which changes spin, 20,000 times too fast. Its 20 activation energies are off by 7 kJ/mol (42%), which missed. In that order CCSD(T), which lacks that Ti case, is off by 6%, 16%, elevenfold, eightfold and 21%. Four more cases have no calculated rate. Nearly all the rates are of silanes and germanes, and none is of Mo, W, Ru, Rh or Ir, nor of an exchange between centres, a silylation, an addition to an oxo or a transfer of O.", "In 47 random cases with a rate, most of them small, a separate search from other random starts gave one over ten times higher in 1 (2%), by 300,000 times, and over ten times lower in 2.", "DFT refines only the potential's lowest saddle for a stage, unless that fails. "], "molecules": {"CuCl": {"spin": "singlet", "reacting_bonds": ["Cu–Cl 2.08 Å, order 0.94"], "charges_e": ["Cu +0.42"], "dipole_D": 5.57, "symmetry_number": 1}, "CH3": {"spin": "doublet", "dipole_D": 0.0, "symmetry_number": 6}, "Cu": {"spin": "doublet", "dipole_D": 0.0, "symmetry_number": 1}, "CH3Cl": {"spin": "singlet", "reacting_bonds": ["C–Cl 1.77 Å, order 0.97"], "charges_e": ["C -0.08"], "dipole_D": 1.95, "symmetry_number": 3}}, "reaction_enthalpy_at_298_K_kJ_mol": {"ωB97M-V": 15.8, "PW6B95-D3(BJ)": 0.8, "PBE0-D3(BJ)": 1.9, "r²SCAN-D4": 28.6, "CCSD(T)": 22.1, "range": "27.8 kJ/mol, 201% of their mean size", "signs": "too near zero to tell"}, "of_which_zero_point_kJ_mol": 19.6, "reaction_entropy_at_298_K_J_mol_K": -32.6, "ωB97M-V_reaction_free_energy_at_1_bar_kJ_mol": {"100 °C": 28.1, "200 °C": 31.8, "300 °C": 35.6, "400 °C": 39.5}, "paths": [{"whole_spin": "doublet", "tries": 264, "path": "The lowest found. A lower one may exist.", "stages": [{"saddle_between": "the reactants' complex and the products' complex, by descents in DFT", "imaginary_mode_cm-1": "569i", "enthalpy_over_the_free_reactants_at_298_K_kJ_mol": {"ωB97M-V": 57.1, "PW6B95-D3(BJ)": 24.6, "PBE0-D3(BJ)": 24.1, "r²SCAN-D4": 14.7, "CCSD(T)": 56.7, "range": "42.4 kJ/mol, 120% of their mean size", "signs": "agree"}, "of_which_zero_point_kJ_mol": 10.5, "entropy_at_298_K_J_mol_K": -127.6, "parting": ["Cu–Cl 2.19 Å, order 0.73"], "forming": ["C–Cl 2.21 Å, order 0.41"], "other_bonds_between_the_two": ["Cu–C 4.40 Å, order 0.20"], "charge_on_the_first_reactants_atoms_e": -0.05, "spin_on_them": 0.46, "structure_Å": "Cu 0.00 0.00 0.00; Cl -1.05 -1.92 0.05; C -2.12 -3.85 0.09; H -2.72 -3.75 1.00; H -2.66 -3.83 -0.86; H -1.28 -4.56 0.14"}], "lowest_complexes_found": [{"what": "the reactants' complex", "enthalpy_over_the_free_reactants_at_298_K_kJ_mol": {"ωB97M-V": -111.8, "PW6B95-D3(BJ)": -118.8, "PBE0-D3(BJ)": -122.6, "r²SCAN-D4": -147.9, "range": "36.1 kJ/mol, 29% of their mean size", "signs": "agree"}, "entropy_at_298_K_J_mol_K": -115.3, "parting": ["Cu–Cl 2.11 Å, order 0.98"], "forming": ["C–Cl 3.85 Å, order 0.05"], "other_bonds_between_the_two": ["Cu–C 1.91 Å, order 0.96"], "charge_on_the_first_reactants_atoms_e": 0.11, "spin_on_them": 0.64}]}], "rates": {"°C": [100, 200, 300, 400], "log10_rate_constant_cm3_per_molecule_and_s": {"ωB97M-V": [-21.1, -19.3, -18.2, -17.3], "PW6B95-D3(BJ)": [-16.5, -15.7, -15.2, -14.8], "PBE0-D3(BJ)": [-16.4, -15.7, -15.1, -14.8], "r²SCAN-D4": [-15.5, -14.8, -14.4, -14.1], "CCSD(T)": [-21.0, -19.3, -18.1, -17.3], "range": [5.6, 4.5, 3.8, 3.2]}, "ωB97M-V_log10_chance_per_collision": [-11.8, -10.1, -9.0, -8.2], "ωB97M-V_limited_at_300_°C_by": "a saddle", "ωB97M-V_tunnelling_factor_at_the_highest_saddle": [1.2, 1.1, 1.1, 1.1]}, "doubts": ["Some of these results are doubtful; see the notes after them."], "notes_on_the_results": {"doubts": ["CCSD(T) is unsure for the doublet saddle, whose T1 diagnostic is 0.049.", "At 100 °C and 1 bar a complex's free energy in ωB97M-V is 68 kJ/mol under both the free reactants' and the products'. So once collisions have cooled it the pair can be held there, and the products may come far more slowly than this rate, which counts only free reactants."]}, "run_times": ["search over shapes, conformers and spins, with the learned potential OrbMol-v2, 3 runs (2 to 5 atoms): 8 to 14 s each on 4 vCPUs (AMD EPYC).", "ωB97X-D3(BJ) relaxations and vibrations, and single points in four functionals, in PySCF, 2 runs (1 to 2 atoms): 8 to 22 s each on 16 vCPUs (AMD EPYC).", "ωB97X-D3(BJ) relaxations and vibrations, and single points in four functionals, in PySCF, 2 runs (4 to 5 atoms): 17 to 38 s each on 4 vCPUs (AMD EPYC).", "search for a reaction's path, with the learned potential OrbMol-v2, 2 runs (6 atoms): 70 to 79 s each on 16 vCPUs (AMD EPYC, Intel Xeon).", "ωB97X-D3(BJ) saddle search and vibrations, and single points in four functionals, in PySCF (6 atoms): 482 s on 4 vCPUs (AMD EPYC).", "ωB97X-D3(BJ) relaxation of a complex, its vibrations, and single points in four functionals, in PySCF (6 atoms): 245 s on 4 vCPUs (AMD EPYC).", "CCSD(T) in a triple-zeta basis, and MP2 in that and a quadruple-zeta one, in PySCF (6 atoms): 1,270 s on 8 vCPUs (AMD EPYC).", "CCSD(T) in a triple-zeta basis, and MP2 in that and a quadruple-zeta one, in PySCF, 4 runs (1 to 5 atoms): 11 to 59 s each on 4 vCPUs (AMD EPYC)."]}